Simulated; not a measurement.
{"formula": "Pb6Sb2O13", "space_group": "Imm2", "property": "band gap", "method": {"name": "HSE06, without phonons or spin–orbit coupling, but for the values that name the coupling", "program": "dft", "known_error": "In our tests on 31 oxides and halides of Zn, Cd, Ga, In, Ge, Sn or Sb, HSE06's gap was nearly always narrower than the measured one, by 0.55 eV on average."}, "notes": ["HSE06's band edges were sought on its k-mesh, at points where the ground state's bands lie at or near their edges, and where its own levels pointed to a narrower gap. So a place that symmetry doesn't fix is usually taken from those bands, and is only rough.", "The change that spin–orbit coupling makes to the gap is from HSE06 made self-consistent with it.", "Coordinates of k are in the reciprocal axes of the conventional cell."], "structure": {"cell": {"a": 7.583, "b": 7.647, "c": 10.816}, "sites": [["Pb", "4c", 0.2499, 0, 0], ["Pb", "4c", 0.2528, 0, 0.4992], ["Pb", "4d", 0, 0.2466, 0.7467], ["Sb", "4d", 0, 0.2506, 0.2513], ["O", "2a", 0, 0, 0.3094], ["O", "2a", 0, 0, 0.6165], ["O", "2a", 0, 0, 0.9081], ["O", "2b", 0, 0.5, 0.1942], ["O", "2b", 0, 0.5, 0.589], ["O", "8e", 0.1893, 0.2866, 0.3743], ["O", "8e", 0.192, 0.2149, 0.1283]], "relaxed_in": "r²SCAN", "starting_structure": "a guess, made by putting other elements into another crystal's structure, and relaxing or resizing it with learned potentials"}, "values": {"band_gap_eV": 2.24, "gap_type": "indirect", "valence_top_at": "near k = (0.58, 0.04, 0.03)", "conduction_bottom_at": "Γ", "least_direct_gap_eV": 2.46, "least_direct_gap_at": "Γ", "band_gap_with_spin_orbit_eV": 2.17, "least_direct_gap_with_spin_orbit_eV": 2.39}, "ground_state": {"method": "r²SCAN", "program": "dft", "energy_above_hull_meV_per_atom": 0, "band_gap_eV": 1.61, "band_gap_with_spin_orbit_eV": 1.54, "magnetic_order": "none"}, "run_times": {"this_property": ["HSE06 single point with band energies, 2 runs (21 atoms): 23 s (16 k-points, bands at 1 k-point) and 26 s (3×3×3 k-mesh, bands at 6 k-points) on 16 vCPUs.", "HSE06+SOC single point with band energies (21 atoms, 16 k-points, bands at 1 k-point): 2.7 min on 32 vCPUs (Intel Xeon).", "Together these used 99 vCPU-minutes."]}}